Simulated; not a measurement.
{"material": "P4/mmm TiAl(001) on Pnna GeAsSe(001)", "family": "metals on semiconductors and insulators", "design": {"substrate": "GeAsSe", "film": "TiAl", "fit": 1}, "method": "One abrupt interface between two stoichiometric slabs in vacuum, at 0 K, with the film strained to the substrate. Indices are on the axes of each space group's standard setting. Each crystal was relaxed beforehand in r²SCAN+rVV10 in VASP. The learned potential PET-MAD ranked its faces and endings, and with D3 chose the arrangement, and but for magnetic metals and some other magnets set the film's thinning and inner displacements and each slab's far face, which DFT holds as they are. r²SCAN+rVV10 in our DFT code (PAW, 480 eV, dipole correction) relaxed up to 6 Å on each side of the interface, and the same atoms of each slab alone, for up to three pairs of endings. The values are those of the pair with the highest work of separation less the cost of its two cuts, which is the potential's less what the bare slabs gain in DFT. Band edges are those of the unstrained bulk crystals in HSE06, plus any spin–orbit shift from r²SCAN in VASP, lined up by the atoms' potentials in each slab's middle, and followed to the interface along any field there.", "check_against_measurements": {"summary": "The barriers were compared with published measurements on 249 pairs, whatever face was measured and with a pair's two barriers related by its measured gap, and were 0.45 eV off for electrons and 0.53 for holes (root mean square), with the largest misses on wide gaps. Their differences between two substrates under one metal beat predicting none, though for electrons only narrowly without the gaps of over 5 eV, but those between two metals on one substrate didn't: they were 0.44 eV off against 0.38, though 70% of those measured at 0.2 eV or more had the right sign. The works were compared with those of 62 pairs, mostly from liquid drops on ceramics or glass and then raised by 28% (the median by which the solid metals' calculated surface energies exceed their liquids' measured surface tensions), and were 0.76 J/m² too high on average, most of all on nitrides, SiC and diamond, and their differences were worse than predicting none (1.04 against 0.54 J/m²). The dipole is unchecked. Where two metals' barriers were calculated to differ by 0.65 eV or more, the measured difference was typically a third of that, so a ranking of metals is the calculation's, and may not hold in real contacts. The 25 electron barriers that were calculated at 0.6 eV or less, with 1.5 eV or more for holes, were 0.5 eV too low on average. About a fifth of the library was added after this comparison: most of its magnets, ordered alloys and semimetals, every crystal of over 24 atoms, and those with Pr, Nd or a noble gas. Eleven electron barriers with those metals, seven of them Cr's, were then 0.77 eV off, or 0.43 without Cr on BN, which was 2.2 eV too low. Three more were stopped unfinished.", "properties": {"electron barrier": {"bar": "missed, with an error in a change of substrate of 0.63 eV, against a bar of 0.40 and 1.31 for predicting no change", "least_change_taken_as_resolved": "0.65 eV"}, "hole barrier": {"bar": "missed, with an error in a change of substrate of 0.80 eV, against a bar of 0.40 and 1.71 for predicting no change", "least_change_taken_as_resolved": "0.8 eV"}}, "failed": {"a barrier's change between two metals on one substrate": "an error of 0.44 eV, against a bar of 0.40 and 0.38 for predicting no change", "work of separation": "an error in a change of 1.04 J/m², against a bar of 0.45 and 0.54 for predicting no change"}}, "known_limit": "Against measurements of liquid metals on crystals with a gap, this method's works of separation did worse than predicting no change. They are those of ideal, clean faces, and can be many times the measured ones, above all on diamond, SiC and nitrides.", "warnings": ["Nothing tests how far the two crystals would react in time, or whether this interface could be grown. Other faces, endings or oxygen contents can give very different values."], "caution": "Some of these results are doubtful; see the notes after them.", "substrate": {"formula": "GeAsSe", "space_group": "Pnna", "lattice_lengths_A": [5.091, 10.189, 11.843], "face": "(001)", "cells_in_the_ending": 1, "outer_planes_before_relaxing": "As₂Se₂, Ge₃ at 1.6 Å, Ge at 1.8 Å", "on_the_relaxed_bare_face": "each element's outermost atom lies at a depth of 0.0 Å for Se, 0.3 Å for As and 1.5 Å for Ge", "hse06_gap_eV": 2.28, "r2scan_rvv10_gap_without_spin_orbit_coupling_eV": 1.83, "spin_orbit_coupling_included": true, "bare_ionisation_energy_eV": 6.04, "bare_electron_affinity_eV": 3.76}, "film": {"formula": "TiAl", "space_group": "P4/mmm", "lattice_lengths_A": [2.806, 2.806, 4.061], "face": "(001)", "cells_in_the_ending": 1, "outer_planes_before_relaxing": "Ti, Al at 2.0 Å", "on_the_relaxed_bare_face": "each element's outermost atom lies at a depth of 0.0 Å for Ti and 1.9 Å for Al", "note": "The lattice lengths are the unstrained crystal's, and the bare levels the strained film's.", "bare_work_function_eV": 4.68}, "fit": "13 cells of TiAl(001) on 2 of GeAsSe(001), with [2-30] along [100], in 103.7 Å² and 174 atoms; the film is strained by +0.7% and +0.6% in the plane and −0.7% along its normal", "values": {"electron_barrier_eV": 1.12, "hole_barrier_eV": 1.16, "work_of_separation_J_per_m2": 2.97, "shortest_distance_across_A": 2.45, "interface_dipole_eV": -0.2}, "standard_errors": {}, "definitions": {"electron_barrier_eV": "The substrate's conduction edge less the Fermi level.", "hole_barrier_eV": "The Fermi level less the substrate's valence edge.", "work_of_separation_J_per_m2": "The energy to part the interface into two relaxed slabs, with the film still strained.", "shortest_distance_across_A": "The shortest distance between an atom of the substrate and one of the film.", "interface_dipole_eV": "How far joining raises the film's levels against the substrate's, from where a common vacuum level puts them."}, "search": ["the learned potential PET-MAD, with D3's dispersion, relaxed 32 placings of 2 pairs of endings, and has a work of separation of 3.20 J/m² for this one", "GeAsSe ends, before relaxing and in one cell of its face, in As₂Se₂, Ge₃ at 1.6 Å, Ge at 1.8 Å", "TiAl ends, before relaxing and in one cell of its face, in Ti, Al at 2.0 Å"], "other_endings": [], "bonding": "shortest distance across 2.45 Å (Ti–As, the film's atom first); contacts within 1.17 times their covalent radii and 0.7 Å of both atoms' shortest: Ti–As 12.5 per nm² at 2.45–2.75 Å, Ti–Se 15.4 per nm² at 2.48–2.89 Å, Ti–Ge 2.9 per nm² at 2.69–2.90 Å", "structure": {"cell_A": [[10.182, 0.0, 0.0], [0.0, 10.189, 0.0], [0.0, 0.0, 48.0]], "symbols": "Se Se As As Ge Ge Ge Ge As As Se Se Se Se As As Ge Ge Ge Ge As As Se Se Se Se As As Ge Ge Ge Ge As As Se Se Se Se As As Ge Ge Ge Ge As As Se Se Se Se As As Ge Ge Ge Ge As As Se Se Se Se As As Ge Ge Ge Ge As As Se Se Se Se As As Ge Ge Ge Ge As As Se Se Se Se As As Ge Ge Ge Ge As As Se Se Al Ti Al Ti Al Ti Al Ti Al Ti Al Ti Al Ti Al Ti Al Ti Al Ti Al Ti Al Ti Al Ti Al Ti Al Ti Al Ti Al Ti Al Ti Al Ti Al Ti Al Ti Al Ti Al Ti Al Ti Al Ti Al Ti Al Ti Al Ti Al Ti Al Ti Al Ti Al Ti Al Ti Al Ti Al Ti Al Ti Al Ti Al Ti Al Ti", "substrate_atoms": 96, "positions_from_the_learned_potential_A": [[4.74, 1.58, 7.44], [2.9, 8.61, 7.44], [0.4, 5.96, 7.72], [2.15, 4.23, 7.72], [3.82, 10.19, 8.93], [1.52, 7.64, 9.12], [1.03, 2.56, 9.12], [3.82, 5.1, 9.32], [0.41, 9.31, 10.52], [2.15, 0.88, 10.52], [4.72, 3.49, 10.8], [2.92, 6.7, 10.8], [0.36, 6.69, 13.42], [2.18, 3.5, 13.42], [4.69, 0.87, 13.66], [2.95, 9.32, 13.66], [1.27, 5.09, 14.91], [3.6, 2.55, 15.08], [4.04, 7.64, 15.08], [1.27, 0.0, 15.26], [4.69, 4.22, 16.51], [2.95, 5.97, 16.51], [0.36, 8.6, 16.74], [2.18, 1.59, 16.74], [4.73, 1.59, 19.34], [2.91, 8.6, 19.34], [0.4, 5.97, 19.58], [2.15, 4.22, 19.58], [3.82, 0.0, 20.83], [1.5, 7.64, 21.0], [1.05, 2.55, 21.0], [3.82, 5.09, 21.18], [0.4, 9.32, 22.43], [2.15, 0.87, 22.43], [4.73, 3.5, 22.67], [2.91, 6.69, 22.67], [0.71, 6.24, 25.53], [2.21, 3.01, 25.59], [4.94, 0.82, 26.19], [2.98, 9.69, 25.67], [1.1, 4.43, 27.11], [5.7, 1.69, 28.62], [3.13, 7.46, 27.01], [1.41, 1.03, 26.73], [6.45, 5.18, 28.94], [2.47, 5.63, 28.8], [1.38, 8.91, 29.05], [2.1, 2.03, 29.13], [9.83, 1.58, 7.44], [7.99, 8.61, 7.44], [5.49, 5.96, 7.72], [7.24, 4.23, 7.72], [8.91, 10.19, 8.93], [6.61, 7.64, 9.12], [6.12, 2.56, 9.12], [8.91, 5.1, 9.32], [5.5, 9.31, 10.52], [7.24, 0.88, 10.52], [9.81, 3.49, 10.8], [8.02, 6.7, 10.8], [5.46, 6.69, 13.42], [7.27, 3.5, 13.42], [9.78, 0.87, 13.66], [8.04, 9.32, 13.66], [6.36, 5.09, 14.91], [8.69, 2.55, 15.08], [9.13, 7.64, 15.08], [6.36, 0.0, 15.26], [9.78, 4.22, 16.51], [8.04, 5.97, 16.51], [5.46, 8.6, 16.74], [7.27, 1.59, 16.74], [9.82, 1.59, 19.34], [8.0, 8.6, 19.34], [5.49, 5.97, 19.58], [7.24, 4.22, 19.58], [8.91, 0.0, 20.83], [6.59, 7.64, 21.0], [6.14, 2.55, 21.0], [8.91, 5.09, 21.18], [5.49, 9.32, 22.43], [7.24, 0.87, 22.43], [9.82, 3.5, 22.67], [8.0, 6.69, 22.67], [5.27, 6.99, 25.49], [7.03, 3.67, 25.34], [9.35, 0.98, 25.63], [8.41, 8.96, 25.23], [6.97, 5.63, 26.6], [7.8, 2.25, 27.14], [9.01, 7.08, 26.68], [6.33, 9.05, 26.49], [9.32, 3.5, 28.52], [9.21, 6.89, 29.09], [4.81, 8.06, 28.97], [7.63, 9.63, 28.99], [5.15, 7.76, 40.56], [5.54, 9.72, 38.66], [5.15, 7.76, 36.64], [5.57, 9.7, 34.66], [5.18, 7.75, 32.62], [5.59, 9.81, 30.66], [9.07, 6.98, 40.56], [9.46, 8.94, 38.66], [9.07, 6.98, 36.64], [9.43, 8.92, 34.65], [9.02, 6.96, 32.58], [9.5, 8.97, 30.65], [6.72, 5.41, 40.56], [7.11, 7.37, 38.66], [6.72, 5.41, 36.64], [7.1, 7.35, 34.67], [6.68, 5.45, 32.57], [7.02, 7.39, 30.41], [2.8, 6.19, 40.56], [3.19, 8.16, 38.66], [2.8, 6.2, 36.64], [3.2, 8.14, 34.64], [2.81, 6.18, 32.64], [3.14, 8.24, 30.79], [0.45, 4.63, 40.56], [0.84, 6.59, 38.66], [0.45, 4.63, 36.64], [0.83, 6.57, 34.65], [0.42, 4.65, 32.61], [0.95, 6.6, 30.62], [8.28, 3.06, 40.56], [8.68, 5.02, 38.66], [8.28, 3.06, 36.64], [8.66, 5.04, 34.64], [8.28, 3.11, 32.63], [8.61, 4.95, 30.52], [5.93, 1.49, 40.56], [6.33, 3.45, 38.66], [5.93, 1.49, 36.64], [6.34, 3.48, 34.65], [5.98, 1.5, 32.68], [6.26, 3.39, 30.63], [4.37, 3.84, 40.56], [4.76, 5.8, 38.66], [4.37, 3.84, 36.64], [4.77, 5.81, 34.66], [4.39, 3.86, 32.64], [4.59, 5.82, 30.51], [2.02, 2.28, 40.56], [2.41, 4.24, 38.66], [2.02, 2.28, 36.64], [2.42, 4.25, 34.64], [2.04, 2.29, 32.74], [2.41, 4.09, 30.74], [9.85, 0.71, 40.56], [0.06, 2.67, 38.66], [9.85, 0.71, 36.64], [0.05, 2.69, 34.65], [9.82, 0.71, 32.68], [0.1, 2.63, 30.7], [7.5, 9.33, 40.56], [7.89, 1.1, 38.66], [7.5, 9.33, 36.64], [7.9, 1.11, 34.65], [7.51, 9.3, 32.63], [7.94, 1.19, 30.71], [3.58, 10.11, 40.56], [3.98, 1.89, 38.66], [3.59, 10.12, 36.64], [4.0, 1.89, 34.67], [3.66, 10.12, 32.7], [4.06, 1.83, 30.71], [1.23, 8.55, 40.56], [1.63, 0.32, 38.66], [1.24, 8.55, 36.64], [1.62, 0.32, 34.65], [1.19, 8.51, 32.71], [1.67, 0.34, 30.9]], "relaxed_positions_A": [[4.74, 1.58, 7.44], [2.9, 8.61, 7.44], [0.4, 5.96, 7.72], [2.15, 4.23, 7.72], [3.82, 10.19, 8.93], [1.52, 7.64, 9.12], [1.03, 2.56, 9.12], [3.82, 5.1, 9.32], [0.41, 9.31, 10.52], [2.15, 0.88, 10.52], [4.72, 3.49, 10.8], [2.92, 6.7, 10.8], [0.36, 6.69, 13.42], [2.18, 3.5, 13.42], [4.69, 0.87, 13.66], [2.95, 9.32, 13.66], [1.27, 5.09, 14.91], [3.6, 2.55, 15.08], [4.04, 7.64, 15.08], [1.27, 0.0, 15.26], [4.69, 4.22, 16.51], [2.95, 5.97, 16.51], [0.36, 8.6, 16.74], [2.18, 1.59, 16.74], [4.73, 1.59, 19.34], [2.91, 8.6, 19.34], [0.4, 5.97, 19.58], [2.15, 4.22, 19.58], [3.82, 0.0, 20.83], [1.5, 7.64, 21.0], [1.05, 2.55, 21.0], [3.82, 5.09, 21.18], [0.4, 9.32, 22.43], [2.15, 0.87, 22.43], [4.73, 3.5, 22.67], [2.91, 6.69, 22.67], [0.7, 6.2, 25.54], [2.12, 2.91, 25.56], [4.94, 0.83, 26.13], [2.99, 9.67, 25.51], [1.08, 4.36, 27.11], [5.61, 1.65, 28.57], [3.03, 7.5, 26.94], [1.39, 0.88, 26.71], [6.47, 5.18, 28.95], [2.45, 5.58, 28.77], [1.4, 8.99, 29.02], [2.14, 2.08, 29.15], [9.83, 1.58, 7.44], [7.99, 8.61, 7.44], [5.49, 5.96, 7.72], [7.24, 4.23, 7.72], [8.91, 10.19, 8.93], [6.61, 7.64, 9.12], [6.12, 2.56, 9.12], [8.91, 5.1, 9.32], [5.5, 9.31, 10.52], [7.24, 0.88, 10.52], [9.81, 3.49, 10.8], [8.02, 6.7, 10.8], [5.46, 6.69, 13.42], [7.27, 3.5, 13.42], [9.78, 0.87, 13.66], [8.04, 9.32, 13.66], [6.36, 5.09, 14.91], [8.69, 2.55, 15.08], [9.13, 7.64, 15.08], [6.36, 0.0, 15.26], [9.78, 4.22, 16.51], [8.04, 5.97, 16.51], [5.46, 8.6, 16.74], [7.27, 1.59, 16.74], [9.82, 1.59, 19.34], [8.0, 8.6, 19.34], [5.49, 5.97, 19.58], [7.24, 4.22, 19.58], [8.91, 0.0, 20.83], [6.59, 7.64, 21.0], [6.14, 2.55, 21.0], [8.91, 5.09, 21.18], [5.49, 9.32, 22.43], [7.24, 0.87, 22.43], [9.82, 3.5, 22.67], [8.0, 6.69, 22.67], [5.16, 6.91, 25.45], [7.09, 3.65, 25.33], [9.29, 0.91, 25.63], [8.33, 8.94, 25.2], [6.91, 5.62, 26.58], [7.78, 2.23, 27.16], [8.98, 7.08, 26.67], [6.23, 8.96, 26.49], [9.35, 3.45, 28.56], [9.21, 6.93, 29.1], [4.83, 8.06, 28.94], [7.63, 9.68, 28.99], [5.17, 7.78, 40.58], [5.57, 9.74, 38.68], [5.17, 7.78, 36.66], [5.59, 9.72, 34.66], [5.2, 7.76, 32.62], [5.63, 9.82, 30.66], [9.09, 7.0, 40.58], [9.48, 8.96, 38.68], [9.09, 7.0, 36.66], [9.45, 8.94, 34.64], [9.04, 6.99, 32.57], [9.54, 9.0, 30.66], [6.74, 5.43, 40.58], [7.13, 7.39, 38.68], [6.74, 5.43, 36.66], [7.12, 7.37, 34.67], [6.71, 5.47, 32.57], [7.02, 7.39, 30.41], [2.82, 6.21, 40.58], [3.22, 8.17, 38.68], [2.82, 6.21, 36.66], [3.23, 8.15, 34.64], [2.83, 6.21, 32.64], [3.15, 8.3, 30.77], [0.47, 4.64, 40.58], [0.87, 6.61, 38.68], [0.48, 4.65, 36.66], [0.85, 6.59, 34.66], [0.44, 4.68, 32.63], [1.0, 6.6, 30.6], [8.31, 3.08, 40.58], [8.7, 5.04, 38.68], [8.31, 3.08, 36.66], [8.68, 5.06, 34.64], [8.28, 3.13, 32.64], [8.64, 4.94, 30.55], [5.96, 1.51, 40.58], [6.35, 3.47, 38.68], [5.96, 1.51, 36.66], [6.36, 3.5, 34.66], [6.01, 1.51, 32.68], [6.25, 3.4, 30.62], [4.39, 3.86, 40.58], [4.78, 5.82, 38.68], [4.39, 3.86, 36.66], [4.79, 5.83, 34.66], [4.42, 3.89, 32.66], [4.58, 5.86, 30.5], [2.04, 2.29, 40.58], [2.43, 4.25, 38.68], [2.04, 2.29, 36.66], [2.43, 4.28, 34.64], [2.07, 2.3, 32.78], [2.44, 4.1, 30.8], [9.87, 0.73, 40.58], [0.08, 2.69, 38.68], [9.87, 0.73, 36.66], [0.06, 2.71, 34.65], [9.84, 0.71, 32.69], [0.15, 2.64, 30.78], [7.52, 9.35, 40.58], [7.92, 1.12, 38.68], [7.52, 9.35, 36.66], [7.92, 1.13, 34.66], [7.53, 9.32, 32.62], [7.99, 1.24, 30.7], [3.61, 10.13, 40.58], [4.0, 1.9, 38.68], [3.61, 10.13, 36.66], [4.04, 1.91, 34.66], [3.68, 10.12, 32.72], [4.07, 1.84, 30.78], [1.26, 8.56, 40.58], [1.65, 0.34, 38.68], [1.26, 8.56, 36.66], [1.65, 0.32, 34.65], [1.21, 8.52, 32.7], [1.69, 0.39, 30.93]], "largest_force_eV_per_A": 0.043}, "notes_on_the_results": {"warnings": ["The joined cell has rearranged, moving an atom of Ge in GeAsSe by 2.8 Å, and another search could end elsewhere.", "The crystals have begun to react or mix, and the values include that. These atoms have lost at least half of their shortest bonds to their own crystal, and are bonded to the other: 1 Ge of GeAsSe (from As to Ti), 2 As of GeAsSe (from Ge to Ti) and 2 Se of GeAsSe (from Ge to Ti)."]}, "run_times": ["structure search with the learned potential PET-MAD and D3 (174 atoms): 402 s on 16 vCPUs (Intel Xeon).", "r²SCAN+rVV10 potentials and edges of a bulk crystal in our DFT code (24 atoms): 32 s on 16 vCPUs (Intel Xeon).", "HSE06 band edges of a bulk crystal in our DFT code (24 atoms): 33 s on 60 vCPUs (Intel Xeon).", "r²SCAN+rVV10 relaxation of a slab in our DFT code, 3 runs (78 to 174 atoms): 77 to 1,094 s each on 16 vCPUs (Intel Xeon).", "r²SCAN+rVV10 single point of a slab in our DFT code (174 atoms): 601 s on 60 vCPUs (Intel Xeon).", "r²SCAN+rVV10 single point of a slab in our DFT code, 2 runs (78 to 96 atoms): 160 to 506 s each on 16 vCPUs (Intel Xeon)."]}